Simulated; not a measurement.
{"formula": "Sr2Bi2O7", "space_group": "Imma", "property": "elastic stiffness", "method": {"name": "r²SCAN, from the stresses under strains of about 1% with the atoms relaxed, at 0 K", "program": "dft", "known_error": "In our tests of r²SCAN on semiconductors and insulators without moments, the bulk modulus was typically 6% from the measured one (167 crystals), and the shear modulus 4%, mostly too high (57)."}, "notes": ["The constants are the independent ones, in Voigt's notation, with x along a and y in the plane of a and b.", "The first three moduli are a polycrystal's, as Hill's means of Reuss's and Voigt's bounds, and they give the sound speeds and the Debye temperature. The hydrostatic bulk modulus is a single crystal's, in the limit of zero pressure. The minimum conductivity is Cahill's estimate of what vibrations alone would carry in the same solid fully disordered, at high temperature, and isn't the crystal's.", "An elastically stable crystal can still have unstable vibrations.", "The values leave out spin–orbit coupling."], "values": {"bulk_modulus_GPa": 117, "shear_modulus_GPa": 65.0, "young_modulus_GPa": 165, "poisson_ratio": 0.27, "elastically_stable": true, "elastic_constants_GPa": {"C11": 224, "C12": 88.0, "C13": 60.8, "C22": 185, "C23": 77.0, "C33": 198, "C44": 71.8, "C55": 53.7, "C66": 77.0}, "density_g_per_cm3": 7.03, "hydrostatic_bulk_modulus_GPa": 117, "bulk_modulus_bounds_GPa": [117, 118], "shear_modulus_bounds_GPa": [64.0, 66.0], "universal_anisotropy_index": 0.16, "bulk_over_shear_modulus": 1.81, "young_moduli_along_x_y_z_GPa": [179, 135, 163], "linear_compressibilities_along_x_y_z_per_TPa": [2.46, 2.92, 3.15], "longitudinal_sound_speed_km_per_s": 5.39, "transverse_sound_speed_km_per_s": 3.04, "mean_sound_speed_km_per_s": 3.38, "debye_temperature_K": 407, "minimum_lattice_thermal_conductivity_W_per_m_K": 1.0}, "structure": {"cell": {"a": 7.814, "b": 10.811, "c": 7.892}, "sites": [["Sr", "4a", 0, 0, 0], ["Sr", "4c", 0.25, 0.25, 0.25], ["Bi", "4b", 0, 0, 0.5], ["Bi", "4d", 0.25, 0.25, 0.75], ["O", "4e", 0, 0.25, 0.8526], ["O", "8h", 0, 0.0949, 0.2747], ["O", "16j", 0.2115, 0.1185, 0.5599]], "relaxed_in": "r²SCAN", "starting_structure": "a guess, made by putting other elements into another crystal's structure, and relaxing or resizing it with learned potentials"}, "ground_state": {"method": "r²SCAN", "program": "dft", "energy_above_hull_meV_per_atom": 0, "magnetic_order": "none"}, "notes_on_the_results": {"notes": ["The remaining notes are on the crystal's structure and ground state.", "At its size, the gap in r²SCAN is typically 20 to 40% too narrow, by our tests, and can be under half the real one."]}, "run_times": {"this_property": ["r²SCAN relaxation in a fixed cell for the elastic constants, 7 runs (22 atoms, 180 k-points): from 15 s (1 step) to 35 s (4 steps) on 16 vCPUs (AMD EPYC), summing to 3.4 min."]}}